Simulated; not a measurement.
{"material": "I4/m Hf₅Te₄(110) on R-3c In₅Cl₉(01-12)", "family": "metals on semiconductors and insulators", "design": {"substrate": "In5Cl9", "film": "Hf5Te4", "fit": 1}, "method": "One abrupt interface between two stoichiometric slabs in vacuum, at 0 K, with the film strained to the substrate. Indices are on the axes of each space group's standard setting. Each crystal was relaxed beforehand in r²SCAN+rVV10 in VASP. The learned potential PET-MAD ranked its faces and endings, and with D3 chose the arrangement, and but for magnetic metals and some other magnets set the film's thinning and inner displacements and each slab's far face, which DFT holds as they are. r²SCAN+rVV10 in our DFT code (PAW, 480 eV, dipole correction) relaxed up to 6 Å on each side of the interface, and the same atoms of each slab alone, for up to three pairs of endings. The values are those of the pair with the highest work of separation less the cost of its two cuts, which is the potential's less what the bare slabs gain in DFT. Band edges are those of the unstrained bulk crystals in HSE06, plus any spin–orbit shift from r²SCAN in VASP, lined up by the atoms' potentials in each slab's middle, and followed to the interface along any field there.", "check_against_measurements": {"summary": "The barriers were compared with published measurements on 249 pairs, whatever face was measured and with a pair's two barriers related by its measured gap, and were 0.45 eV off for electrons and 0.53 for holes (root mean square), with the largest misses on wide gaps. Their differences between two substrates under one metal beat predicting none, though for electrons only narrowly without the gaps of over 5 eV, but those between two metals on one substrate didn't: they were 0.44 eV off against 0.38, though 70% of those measured at 0.2 eV or more had the right sign. The works were compared with those of 62 pairs, mostly from liquid drops on ceramics or glass and then raised by 28% (the median by which the solid metals' calculated surface energies exceed their liquids' measured surface tensions), and were 0.76 J/m² too high on average, most of all on nitrides, SiC and diamond, and their differences were worse than predicting none (1.04 against 0.54 J/m²). The dipole is unchecked. Where two metals' barriers were calculated to differ by 0.65 eV or more, the measured difference was typically a third of that, so a ranking of metals is the calculation's, and may not hold in real contacts. The 25 electron barriers that were calculated at 0.6 eV or less, with 1.5 eV or more for holes, were 0.5 eV too low on average. About a fifth of the library was added after this comparison: most of its magnets, ordered alloys and semimetals, every crystal of over 24 atoms, and those with Pr, Nd or a noble gas. Eleven electron barriers with those metals, seven of them Cr's, were then 0.77 eV off, or 0.43 without Cr on BN, which was 2.2 eV too low. Three more were stopped unfinished.", "properties": {"electron barrier": {"bar": "missed, with an error in a change of substrate of 0.63 eV, against a bar of 0.40 and 1.31 for predicting no change", "least_change_taken_as_resolved": "0.65 eV"}, "hole barrier": {"bar": "missed, with an error in a change of substrate of 0.80 eV, against a bar of 0.40 and 1.71 for predicting no change", "least_change_taken_as_resolved": "0.8 eV"}}, "failed": {"a barrier's change between two metals on one substrate": "an error of 0.44 eV, against a bar of 0.40 and 0.38 for predicting no change", "work of separation": "an error in a change of 1.04 J/m², against a bar of 0.45 and 0.54 for predicting no change"}}, "known_limit": "Against measurements of liquid metals on crystals with a gap, this method's works of separation did worse than predicting no change. They are those of ideal, clean faces, and can be many times the measured ones, above all on diamond, SiC and nitrides.", "warnings": ["Only those faces of In₅Cl₉ that have small cells were tried, so it may have one of lower energy.", "Nothing tests how far the two crystals would react in time, or whether this interface could be grown. Other faces, endings or oxygen contents can give very different values."], "caution": "Some of these results are doubtful; see the notes after them.", "substrate": {"formula": "In5Cl9", "space_group": "R-3c", "lattice_lengths_A": [12.215, 12.215, 17.366], "face": "(01-12)", "cells_in_the_ending": 1, "outer_planes_before_relaxing": "Cl₂, In₂Cl₂ at 1.2 Å, In₂ at 2.1 Å, Cl₄ at 2.4 Å (the cut goes through a plane of Cl₄, and leaves it partly filled, with Cl₂)", "on_the_relaxed_bare_face": "each element's outermost atom lies at a depth of 0.0 Å for Cl and 1.5 Å for In", "hse06_gap_eV": 3.68, "r2scan_rvv10_gap_without_spin_orbit_coupling_eV": 3.09, "spin_orbit_coupling_included": true, "bare_ionisation_energy_eV": 7.71, "bare_electron_affinity_eV": 4.03}, "film": {"formula": "Hf5Te4", "space_group": "I4/m", "lattice_lengths_A": [10.664, 10.664, 3.773], "face": "(110)", "cells_in_the_ending": 1, "outer_planes_before_relaxing": "HfTe, Te at 0.8 Å, Hf at 2.1 Å, Hf at 2.5 Å", "on_the_relaxed_bare_face": "each element's outermost atom lies at a depth of 0.0 Å for Te and 0.4 Å for Hf", "note": "The lattice lengths are the unstrained crystal's, and the bare levels the strained film's.", "bare_work_function_eV": 3.48}, "fit": "4 cells of Hf₅Te₄(110) on 1 of In₅Cl₉(01-12), with [1-13] along [01-1-1], in 111.4 Å² and 156 atoms; the film is strained by +1.7% and −3.7% in the plane and +0.9% along its normal", "values": {"electron_barrier_eV": 0.35, "hole_barrier_eV": 3.33, "work_of_separation_J_per_m2": 0.84, "shortest_distance_across_A": 2.49, "interface_dipole_eV": -0.9}, "standard_errors": {}, "definitions": {"electron_barrier_eV": "The substrate's conduction edge less the Fermi level.", "hole_barrier_eV": "The Fermi level less the substrate's valence edge.", "work_of_separation_J_per_m2": "The energy to part the interface into two relaxed slabs, with the film still strained.", "shortest_distance_across_A": "The shortest distance between an atom of the substrate and one of the film.", "interface_dipole_eV": "How far joining raises the film's levels against the substrate's, from where a common vacuum level puts them."}, "search": ["the learned potential PET-MAD, with D3's dispersion, relaxed 32 placings, and has a work of separation of 0.87 J/m² for this one", "In₅Cl₉ ends, before relaxing and in one cell of its face, in Cl₂, In₂Cl₂ at 1.2 Å, In₂ at 2.1 Å, Cl₄ at 2.4 Å (the cut goes through a plane of Cl₄, and leaves it partly filled, with Cl₂)", "Hf₅Te₄ ends, before relaxing and in one cell of its face, in HfTe, Te at 0.8 Å, Hf at 2.1 Å, Hf at 2.5 Å"], "other_endings": [], "bonding": "shortest distance across 2.49 Å (Hf–Cl, the film's atom first); contacts within 1.17 times their covalent radii and 0.7 Å of both atoms' shortest: Hf–Cl 3.6 per nm² at 2.49–2.58 Å", "structure": {"cell_A": [[9.124, 0.0, 0.0], [0.0, 12.215, 0.0], [0.0, 0.0, 50.4]], "symbols": "Cl Cl In In Cl Cl In In Cl Cl Cl Cl In In Cl Cl Cl Cl Cl Cl In In Cl Cl In In Cl Cl Cl Cl In In Cl Cl In In Cl Cl Cl Cl In In Cl Cl Cl Cl Cl Cl In In Cl Cl In In Cl Cl Cl Cl In In Cl Cl In In Cl Cl Cl Cl In In Cl Cl Cl Cl Cl Cl In In Cl Cl In In Cl Cl Te Hf Te Hf Hf Hf Te Hf Te Te Hf Te Hf Hf Hf Te Hf Te Te Hf Te Hf Hf Hf Te Hf Te Te Hf Te Hf Hf Hf Te Hf Te Te Hf Te Hf Hf Hf Te Hf Te Te Hf Te Hf Hf Hf Te Hf Te Te Hf Te Hf Hf Hf Te Hf Te Te Hf Te Hf Hf Hf Te Hf Te", "substrate_atoms": 84, "positions_from_the_learned_potential_A": [[4.96, 10.94, 7.38], [0.4, 7.38, 7.39], [2.07, 10.05, 8.8], [6.63, 8.28, 8.8], [6.47, 2.19, 8.56], [1.91, 3.92, 8.56], [1.13, 6.08, 9.29], [5.69, 0.03, 9.29], [7.83, 5.19, 9.72], [3.27, 0.92, 9.72], [7.87, 11.15, 9.62], [3.31, 7.18, 9.63], [9.11, 2.19, 10.74], [4.56, 3.92, 10.74], [0.09, 8.07, 10.85], [4.65, 10.26, 10.85], [5.98, 7.27, 11.92], [1.42, 11.05, 11.91], [5.92, 0.97, 11.82], [1.36, 5.14, 11.82], [3.53, 0.01, 12.2], [8.09, 6.1, 12.2], [7.34, 3.93, 13.01], [2.78, 2.18, 13.01], [2.82, 8.15, 13.1], [7.38, 10.17, 13.1], [4.02, 5.09, 14.13], [8.59, 1.02, 14.13], [8.89, 7.13, 14.28], [4.33, 11.19, 14.28], [0.96, 4.06, 15.31], [5.53, 2.04, 15.31], [5.57, 8.29, 15.4], [1.01, 10.04, 15.4], [0.27, 0.0, 16.19], [4.83, 6.11, 16.19], [6.96, 11.24, 16.49], [2.4, 7.08, 16.49], [6.94, 4.95, 16.53], [2.38, 1.16, 16.53], [8.26, 8.13, 17.56], [3.7, 10.2, 17.56], [8.26, 1.95, 17.56], [3.7, 4.16, 17.56], [5.02, 1.16, 18.59], [0.46, 4.95, 18.59], [5.01, 7.08, 18.63], [0.44, 11.24, 18.63], [2.57, 6.11, 18.93], [7.14, 0.0, 18.93], [6.39, 10.04, 19.72], [1.83, 8.29, 19.72], [1.88, 2.04, 19.81], [6.44, 4.06, 19.81], [3.08, 11.19, 20.84], [7.64, 7.13, 20.84], [7.94, 1.02, 20.99], [3.38, 5.09, 20.99], [0.04, 10.14, 21.78], [4.54, 8.25, 21.79], [4.45, 1.98, 22.13], [0.27, 3.92, 22.1], [8.31, 5.99, 22.9], [3.68, 12.03, 23.16], [6.13, 4.74, 22.96], [1.37, 0.69, 23.6], [6.04, 11.09, 23.15], [1.2, 7.37, 23.3], [7.2, 2.12, 23.82], [3.0, 3.75, 23.88], [6.83, 7.72, 24.45], [3.14, 9.92, 24.52], [5.2, 4.8, 26.27], [8.85, 7.89, 27.33], [4.32, 0.91, 25.43], [8.84, 4.96, 25.24], [0.8, 11.25, 26.25], [7.06, 6.31, 26.55], [8.04, 4.59, 28.24], [0.89, 1.47, 28.0], [2.15, 6.87, 26.04], [5.8, 10.74, 26.07], [5.44, 7.74, 28.03], [3.08, 10.54, 28.0], [1.47, 1.91, 43.02], [5.52, 5.22, 42.61], [2.72, 5.47, 42.29], [0.85, 3.83, 40.87], [6.97, 3.93, 40.4], [3.99, 4.04, 40.04], [2.08, 2.37, 38.67], [8.45, 2.66, 37.97], [3.32, 5.92, 37.88], [0.37, 3.48, 35.39], [4.36, 6.74, 35.3], [3.88, 3.97, 34.62], [1.98, 2.28, 33.26], [5.82, 5.48, 32.88], [2.85, 5.57, 32.42], [0.96, 3.89, 31.08], [0.47, 1.14, 30.4], [4.49, 4.43, 30.29], [8.32, 4.96, 43.02], [3.24, 8.27, 42.61], [0.44, 8.53, 42.29], [7.69, 6.89, 40.87], [4.69, 6.99, 40.4], [1.71, 7.09, 40.04], [8.93, 5.43, 38.67], [6.17, 5.72, 37.97], [1.04, 8.98, 37.88], [7.21, 6.54, 35.39], [2.07, 9.79, 35.3], [1.59, 7.02, 34.61], [8.8, 5.35, 33.25], [3.55, 8.52, 32.86], [0.57, 8.64, 32.41], [7.79, 6.98, 31.05], [7.3, 4.19, 30.55], [2.2, 7.47, 30.29], [6.04, 8.02, 43.02], [0.96, 11.33, 42.61], [7.28, 11.58, 42.29], [5.41, 9.94, 40.87], [2.41, 10.04, 40.4], [8.55, 10.15, 40.04], [6.65, 8.48, 38.67], [3.89, 8.77, 37.97], [7.88, 12.03, 37.88], [4.93, 9.59, 35.39], [8.92, 0.63, 35.3], [8.44, 10.07, 34.61], [6.52, 8.42, 33.25], [1.27, 11.58, 32.86], [7.4, 11.68, 32.42], [5.5, 10.03, 31.03], [5.03, 7.25, 30.49], [9.03, 10.54, 30.28], [3.76, 11.07, 43.02], [7.8, 2.17, 42.61], [5.0, 2.42, 42.29], [3.13, 0.78, 40.87], [0.13, 0.88, 40.4], [6.27, 0.98, 40.04], [4.36, 11.53, 38.67], [1.61, 11.82, 37.97], [5.6, 2.87, 37.88], [2.65, 0.43, 35.39], [6.64, 3.69, 35.3], [6.16, 0.91, 34.62], [4.24, 11.46, 33.24], [8.12, 2.39, 32.88], [5.13, 2.51, 32.42], [3.23, 0.85, 31.03], [2.74, 10.3, 30.44], [6.76, 1.38, 30.29]], "relaxed_positions_A": [[4.96, 10.94, 7.38], [0.4, 7.38, 7.39], [2.07, 10.05, 8.8], [6.63, 8.28, 8.8], [6.47, 2.19, 8.56], [1.91, 3.92, 8.56], [1.13, 6.08, 9.29], [5.69, 0.03, 9.29], [7.83, 5.19, 9.72], [3.27, 0.92, 9.72], [7.87, 11.15, 9.62], [3.31, 7.18, 9.63], [9.11, 2.19, 10.74], [4.56, 3.92, 10.74], [0.09, 8.07, 10.85], [4.65, 10.26, 10.85], [5.98, 7.27, 11.92], [1.42, 11.05, 11.91], [5.92, 0.97, 11.82], [1.36, 5.14, 11.82], [3.53, 0.01, 12.2], [8.09, 6.1, 12.2], [7.34, 3.93, 13.01], [2.78, 2.18, 13.01], [2.82, 8.15, 13.1], [7.38, 10.17, 13.1], [4.02, 5.09, 14.13], [8.59, 1.02, 14.13], [8.89, 7.13, 14.28], [4.33, 11.19, 14.28], [0.96, 4.06, 15.31], [5.53, 2.04, 15.31], [5.57, 8.29, 15.4], [1.01, 10.04, 15.4], [0.27, 0.0, 16.19], [4.83, 6.11, 16.19], [6.96, 11.24, 16.49], [2.4, 7.08, 16.49], [6.94, 4.95, 16.53], [2.38, 1.16, 16.53], [8.26, 8.13, 17.56], [3.7, 10.2, 17.56], [8.26, 1.95, 17.56], [3.7, 4.16, 17.56], [5.02, 1.16, 18.59], [0.46, 4.95, 18.59], [5.01, 7.08, 18.63], [0.44, 11.24, 18.63], [2.57, 6.11, 18.93], [7.14, 0.0, 18.93], [6.39, 10.04, 19.72], [1.83, 8.29, 19.72], [1.88, 2.04, 19.81], [6.44, 4.06, 19.81], [3.08, 11.19, 20.84], [7.64, 7.13, 20.84], [7.94, 1.02, 20.99], [3.38, 5.09, 20.99], [0.28, 10.1, 21.76], [4.75, 8.46, 21.82], [4.44, 1.96, 22.06], [0.28, 3.93, 22.01], [8.32, 5.99, 22.91], [3.71, 12.05, 23.17], [6.18, 4.66, 22.8], [1.38, 0.69, 23.5], [6.04, 11.04, 23.09], [1.19, 7.4, 23.27], [7.23, 2.16, 23.8], [2.93, 3.7, 23.85], [6.81, 7.66, 24.38], [3.15, 9.9, 24.44], [5.15, 4.76, 26.07], [8.82, 7.87, 27.24], [4.34, 0.92, 25.39], [8.85, 4.93, 25.18], [0.71, 11.27, 26.45], [7.01, 6.25, 26.55], [7.94, 4.49, 28.15], [0.9, 1.48, 27.91], [2.17, 6.97, 26.14], [5.64, 10.67, 26.13], [5.39, 7.68, 27.95], [3.05, 10.5, 27.91], [1.48, 1.91, 42.98], [5.52, 5.22, 42.57], [2.72, 5.48, 42.25], [0.85, 3.83, 40.83], [6.98, 3.93, 40.36], [3.99, 4.04, 40.0], [2.09, 2.37, 38.63], [8.46, 2.66, 37.93], [3.32, 5.92, 37.84], [0.37, 3.48, 35.35], [4.36, 6.74, 35.26], [3.88, 3.96, 34.6], [1.99, 2.31, 33.19], [5.82, 5.49, 32.85], [2.82, 5.54, 32.42], [0.96, 3.9, 31.01], [0.49, 1.17, 30.34], [4.49, 4.43, 30.26], [8.32, 4.96, 42.98], [3.24, 8.28, 42.57], [0.44, 8.53, 42.25], [7.69, 6.89, 40.83], [4.7, 6.99, 40.36], [1.71, 7.09, 40.0], [8.93, 5.43, 38.63], [6.17, 5.72, 37.93], [1.04, 8.98, 37.84], [7.21, 6.54, 35.35], [2.08, 9.79, 35.26], [1.59, 7.02, 34.59], [8.82, 5.37, 33.19], [3.56, 8.53, 32.83], [0.55, 8.61, 32.4], [7.79, 7.0, 31.0], [7.3, 4.22, 30.54], [2.21, 7.47, 30.26], [6.04, 8.02, 42.98], [0.96, 11.33, 42.57], [7.28, 11.58, 42.25], [5.41, 9.94, 40.83], [2.41, 10.04, 40.36], [8.55, 10.15, 40.0], [6.65, 8.48, 38.63], [3.89, 8.77, 37.93], [7.88, 12.03, 37.84], [4.93, 9.59, 35.35], [8.92, 0.63, 35.26], [8.44, 10.07, 34.6], [6.54, 8.45, 33.19], [1.27, 11.59, 32.82], [7.39, 11.64, 32.41], [5.51, 10.04, 30.97], [5.05, 7.25, 30.46], [9.04, 10.55, 30.23], [3.76, 11.07, 42.98], [7.8, 2.17, 42.57], [5.0, 2.42, 42.25], [3.13, 0.78, 40.83], [0.13, 0.88, 40.36], [6.27, 0.99, 40.0], [4.37, 11.54, 38.63], [1.61, 11.83, 37.93], [5.6, 2.87, 37.84], [2.65, 0.43, 35.35], [6.64, 3.69, 35.26], [6.16, 0.9, 34.6], [4.25, 11.49, 33.18], [8.14, 2.39, 32.84], [5.11, 2.48, 32.42], [3.23, 0.86, 30.97], [2.76, 10.3, 30.41], [6.78, 1.37, 30.27]], "largest_force_eV_per_A": 0.049}, "notes_on_the_results": {"warnings": ["In₅Cl₉'s bare levels, and so the dipole, are those of its partly filled plane, and may be far from a real surface's. So may the line-up, where the crystals hardly bond.", "The joined cell has rearranged, moving an atom of Cl in In₅Cl₉ by 3.7 Å, and another search could end elsewhere."]}, "run_times": ["structure search with the learned potential PET-MAD and D3 (156 atoms): 287 s on 16 vCPUs (Intel Xeon).", "r²SCAN+rVV10 potentials and edges of a bulk crystal in our DFT code (28 atoms): 14 s on 16 vCPUs (AMD EPYC).", "HSE06 band edges of a bulk crystal in our DFT code (28 atoms): 26 s on 60 vCPUs (Intel Xeon).", "r²SCAN+rVV10 relaxation of a slab in our DFT code, 3 runs (72 to 156 atoms): 84 to 700 s each on 16 vCPUs (Intel Xeon).", "r²SCAN+rVV10 single point of a slab in our DFT code (156 atoms): 612 s on 60 vCPUs (Intel Xeon).", "r²SCAN+rVV10 single point of a slab in our DFT code, 2 runs (72 to 84 atoms): 191 to 294 s each on 16 vCPUs (Intel Xeon)."]}